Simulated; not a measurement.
{"formula": "BaPd4Ga8", "space_group": "I4/mmm", "property": "Bader charges", "method": {"name": "r²SCAN, with Bader's analysis of the density", "program": "our DFT code", "known_error": "In our tests on over 100 crystals, our DFT code's and VASP's mean charges of an element differed by 0.01 e in the median, and by about 0.3 e at most, in perchlorates, where our DFT code's match a calculation with all the electrons."}, "notes": ["Sites are numbered by element in the order of the structure's list, and are given only where an element's atoms differ by 0.05 e or more.", "A Bader charge is not an oxidation state: in a salt it's usually smaller, and in an alloy it also counts how the atoms share the space.", "Our own script averages the atoms' charges, and gives any maximum of the density on a bond between two like atoms of a non-metal or metalloid to those atoms.", "Electrons between the atoms, as in an electride, count as an atom's unless the density has a maximum there."], "values": {"mean_charges_e": {"Ba": 1.15, "Pd": -0.61, "Ga": 0.16}, "charges_of_unlike_sites_e": {"Ga1": 0.12, "Ga2": 0.2}, "mean_basin_volumes_Å3": {"Ba": 23.1, "Pd": 18.4, "Ga": 16.0}}, "structure": {"cell": {"a": 9.035, "c": 5.509}, "sites": [["Ba", "2a", 0, 0, 0], ["Pd", "8f", 0.25, 0.25, 0.25], ["Ga", "8i", 0.3537, 0, 0], ["Ga", "8j", 0.2675, 0.5, 0]], "relaxed_in": "r²SCAN", "starting_structure": "a guess, made by putting other elements into a known structure and scaling its cell"}, "ground_state": {"method": "r²SCAN", "program": "our DFT code", "energy_above_hull_meV_per_atom": 126, "magnetic_order": "none"}, "run_times": {"this_property": ["Our DFT code, r²SCAN single point with Bader charges (13 atoms, 384 k-points): 37 s on 4 vCPUs (AMD EPYC)."]}}